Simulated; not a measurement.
{"material": "P2₁/m ZrS₃(001) on P6₃22 BaAl₂O₄(0001)", "family": "junctions of semiconductors and insulators", "design": {"substrate": "BaAl2O4", "film": "ZrS3", "fit": 1}, "method": "One abrupt interface between two stoichiometric slabs in vacuum, at 0 K, with the film strained to the substrate. Indices are on the axes of each space group's standard setting. Each crystal was relaxed beforehand in r²SCAN+rVV10 in VASP. The learned potential PET-MAD ranked its faces and endings, and with D3 chose the arrangement, and but for magnetic metals and some other magnets set the film's thinning and inner displacements and each slab's far face, which DFT holds as they are. r²SCAN+rVV10 in our DFT code (PAW, 480 eV, dipole correction) relaxed up to 6 Å on each side of the interface, and the same atoms of each slab alone, for up to three pairs of endings. The values are those of the pair with the highest work of separation less the cost of its two cuts, which is the potential's less what the bare slabs gain in DFT. Band edges are those of the unstrained bulk crystals in HSE06, plus any spin–orbit shift from r²SCAN in VASP, lined up by the atoms' potentials in each slab's middle, and followed to the interface along any field there.", "check_against_measurements": {"summary": "The valence offsets were compared with published measurements on 103 pairs, whatever face was measured, and the conduction offsets on 40, many of them derived from measured gaps. They were 0.91 and 0.93 eV off (root mean square). Half of the valence offsets were within 0.38 eV, but 19 missed by over 1 eV, and the worst by 3.9 eV. Sorted afterwards, those with a face that is said to be made neutral by a partly filled plane, or with a warning of a field, did no better than predicting no change, and those with a gap of over 6 eV were about 1.2 eV off. The work and the dipole are unchecked. About a fifth of the library was added after this comparison: most of its magnets, ordered alloys and semimetals, every crystal of over 24 atoms, and those with Pr, Nd or a noble gas.", "properties": {"valence offset": {"bar": "missed, with a mean error in a change of 0.92 eV, against a bar of 0.35 and 1.76 for predicting no change", "least_change_taken_as_resolved": "0.95 eV"}, "conduction offset": {"bar": "missed, with a mean error in a change of 0.70 eV, against a bar of 0.35 and 1.42 for predicting no change", "least_change_taken_as_resolved": "0.95 eV"}}}, "warnings": ["Nothing tests how far the two crystals would react in time, or whether this interface could be grown. Other faces, endings or oxygen contents can give very different values."], "substrate": {"formula": "BaAl2O4", "space_group": "P6_322", "lattice_lengths_A": [5.183, 5.183, 8.867], "face": "(0001)", "cells_in_the_ending": 1, "outer_planes_before_relaxing": "Al, O₃ at 0.5 Å, Al at 1.0 Å, BaO at 2.7 Å", "on_the_relaxed_bare_face": "each element's outermost atom lies at a depth of 0.0 Å for Al, 0.2 Å for O and 2.4 Å for Ba", "hse06_gap_eV": 5.63, "r2scan_rvv10_gap_without_spin_orbit_coupling_eV": 4.43, "spin_orbit_coupling_included": true, "bare_ionisation_energy_eV": 7.17, "bare_electron_affinity_eV": 1.54}, "film": {"formula": "ZrS3", "space_group": "P2_1/m", "lattice_lengths_A": [5.143, 3.637, 9.022], "face": "(001)", "cells_in_the_ending": 1, "outer_planes_before_relaxing": "S₂, Zr at 1.6 Å, S at 2.5 Å", "on_the_relaxed_bare_face": "each element's outermost atom lies at a depth of 0.0 Å for S and 1.6 Å for Zr", "note": "The lattice lengths are the unstrained crystal's, and the bare levels the strained film's.", "hse06_gap_eV": 1.97, "r2scan_rvv10_gap_without_spin_orbit_coupling_eV": 1.43, "spin_orbit_coupling_included": true, "bare_ionisation_energy_eV": 6.58, "bare_electron_affinity_eV": 4.61}, "fit": "5 cells of ZrS₃(001) on 4 of BaAl₂O₄(0001), with [100] along [11-20], in 93.1 Å² and 260 atoms; the film is strained by +0.8% and −1.2% in the plane and +0.5% along its normal", "values": {"valence_offset_eV": -0.04, "conduction_offset_eV": -3.71, "work_of_separation_J_per_m2": 0.42, "shortest_distance_across_A": 2.63, "interface_dipole_eV": -0.63, "alignment": "between types I and II, as the two valence edges are nearly level"}, "standard_errors": {}, "definitions": {"valence_offset_eV": "The film's valence edge less the substrate's.", "conduction_offset_eV": "The film's conduction edge less the substrate's.", "work_of_separation_J_per_m2": "The energy to part the interface into two relaxed slabs, with the film still strained.", "shortest_distance_across_A": "The shortest distance between an atom of the substrate and one of the film.", "interface_dipole_eV": "How far joining raises the film's levels against the substrate's, from where a common vacuum level puts them."}, "search": ["the learned potential PET-MAD, with D3's dispersion, relaxed 32 placings of 2 pairs of endings, and has a work of separation of 0.52 J/m² for this one", "BaAl₂O₄ ends, before relaxing and in one cell of its face, in Al, O₃ at 0.5 Å, Al at 1.0 Å, BaO at 2.7 Å", "ZrS₃ ends, before relaxing and in one cell of its face, in S₂, Zr at 1.6 Å, S at 2.5 Å"], "other_endings": ["in the same DFT with BaAl₂O₄ ending in BaO, Al at 1.7 Å, O₃ at 2.2 Å, Al at 2.7 Å, which ranks 0.13 J/m² behind: valence offset −0.14 eV, conduction offset −3.81 eV, dipole +0.31 eV and work of separation 0.30 J/m², with a bare ionisation energy of 6.13 eV for BaAl₂O₄ and S–O nearest across (its joined cell's furthest atom, of Ba, moved 0.24 Å)"], "bonding": "shortest distance across 2.63 Å (S–Al, the film's atom first); contacts within 1.17 times their covalent radii and 0.7 Å of both atoms' shortest: S–Al 1.1 per nm² at 2.63 Å", "structure": {"cell_A": [[5.183, 0.0, 0.0], [0.0, 17.956, 0.0], [0.0, 0.0, 60.48]], "symbols": "Ba O Al O O O Al Ba O Al O O O Al Ba O Al O O O Al Ba O Al O O O Al Ba O Al O O O Al Ba O Al O O O Al Ba O Al O O O Al Ba O Al O O O Al Ba O Al O O O Al Ba O Al O O O Al Ba O Al O O O Al Ba O Al O O O Al Ba O Al O O O Al Ba O Al O O O Al Ba O Al O O O Al Ba O Al O O O Al Ba O Al O O O Al Ba O Al O O O Al Ba O Al O O O Al Ba O Al O O O Al S S Zr S S Zr S S S S Zr S S Zr S S S S Zr S S Zr S S S S Zr S S Zr S S S S Zr S S Zr S S S S Zr S S Zr S S S S Zr S S Zr S S S S Zr S S Zr S S S S Zr S S Zr S S S S Zr S S Zr S S S S Zr S S Zr S S S S Zr S S Zr S S S S Zr S S Zr S S S S Zr S S Zr S S S S Zr S S Zr S S", "substrate_atoms": 140, "positions_from_the_learned_potential_A": [[5.18, 17.96, 7.06], [2.6, 1.5, 6.8], [2.59, 1.5, 8.53], [3.5, 2.91, 9.11], [0.91, 1.58, 9.11], [0.77, 4.5, 9.12], [5.18, 2.99, 9.59], [5.18, 0.0, 11.33], [0.0, 2.99, 11.33], [-0.0, 2.99, 13.07], [4.41, 4.49, 13.55], [4.27, 1.58, 13.55], [1.68, 2.91, 13.55], [2.59, 1.5, 14.03], [0.0, 0.0, 15.77], [2.59, 1.5, 15.77], [2.59, 1.5, 17.51], [3.5, 2.91, 17.98], [0.91, 1.58, 17.98], [0.77, 4.49, 17.98], [-0.0, 2.99, 18.46], [0.0, 0.0, 20.2], [-0.0, 2.99, 20.2], [-0.0, 2.99, 21.94], [4.41, 4.49, 22.42], [4.27, 1.58, 22.42], [1.68, 2.91, 22.42], [2.59, 1.5, 22.9], [0.04, 0.03, 24.72], [2.46, 1.51, 24.62], [2.62, 1.52, 26.35], [3.62, 2.9, 26.64], [1.0, 1.62, 26.96], [0.77, 4.51, 26.93], [0.04, 3.0, 27.2], [2.59, 4.49, 7.06], [0.01, 5.98, 6.8], [5.18, 5.99, 8.53], [0.9, 7.4, 9.11], [3.51, 6.07, 9.11], [3.36, 8.99, 9.12], [2.59, 7.48, 9.59], [2.59, 4.49, 11.33], [2.59, 7.48, 11.33], [2.59, 7.48, 13.07], [1.82, 8.98, 13.55], [1.68, 6.07, 13.55], [4.27, 7.4, 13.55], [-0.0, 5.99, 14.03], [2.59, 4.49, 15.77], [-0.0, 5.99, 15.77], [-0.0, 5.99, 17.51], [0.91, 7.4, 17.98], [3.5, 6.07, 17.98], [3.36, 8.98, 17.98], [2.59, 7.48, 18.46], [2.59, 4.49, 20.2], [2.59, 7.48, 20.2], [2.59, 7.48, 21.94], [1.82, 8.98, 22.42], [1.68, 6.07, 22.42], [4.27, 7.4, 22.42], [0.01, 5.98, 22.91], [2.58, 4.48, 24.68], [0.09, 5.94, 24.64], [0.0, 5.97, 26.38], [0.89, 7.39, 26.84], [3.48, 6.09, 26.66], [3.29, 8.94, 26.89], [2.56, 7.43, 27.16], [5.18, 8.98, 7.06], [2.6, 10.47, 6.8], [2.59, 10.48, 8.53], [3.5, 11.89, 9.11], [0.91, 10.56, 9.11], [0.77, 13.47, 9.12], [5.18, 11.97, 9.59], [5.18, 8.98, 11.33], [0.0, 11.97, 11.33], [-0.0, 11.97, 13.07], [4.41, 13.47, 13.55], [4.27, 10.56, 13.55], [1.68, 11.89, 13.55], [2.59, 10.47, 14.03], [-0.0, 8.98, 15.77], [2.59, 10.47, 15.77], [2.59, 10.47, 17.51], [3.5, 11.89, 17.98], [0.91, 10.56, 17.98], [0.77, 13.47, 17.98], [-0.0, 11.97, 18.46], [-0.0, 8.98, 20.2], [-0.0, 11.97, 20.2], [-0.0, 11.97, 21.94], [4.41, 13.47, 22.42], [4.27, 10.56, 22.42], [1.68, 11.89, 22.42], [2.59, 10.47, 22.92], [5.16, 8.94, 24.73], [2.64, 10.46, 24.66], [2.58, 10.46, 26.41], [3.49, 11.87, 26.87], [0.89, 10.59, 26.78], [0.75, 13.45, 26.75], [5.16, 11.98, 27.08], [2.59, 13.47, 7.06], [0.01, 14.96, 6.8], [5.18, 14.96, 8.53], [0.9, 16.38, 9.11], [3.51, 15.04, 9.11], [3.36, 0.01, 9.12], [2.59, 16.46, 9.59], [2.59, 13.47, 11.33], [2.59, 16.46, 11.33], [2.59, 16.46, 13.07], [1.82, 17.96, 13.55], [1.68, 15.05, 13.55], [4.27, 16.38, 13.55], [5.18, 14.96, 14.03], [2.59, 13.47, 15.77], [5.18, 14.96, 15.77], [5.18, 14.96, 17.51], [0.91, 16.38, 17.98], [3.5, 15.05, 17.98], [3.36, 0.0, 17.98], [2.59, 16.46, 18.46], [2.59, 13.47, 20.2], [2.59, 16.46, 20.2], [2.59, 16.46, 21.94], [1.82, 17.96, 22.42], [1.68, 15.05, 22.42], [4.27, 16.38, 22.42], [5.18, 14.97, 22.91], [2.6, 13.49, 24.72], [5.15, 14.99, 24.65], [0.01, 14.99, 26.4], [0.99, 16.37, 26.82], [3.55, 15.11, 26.92], [3.4, 0.01, 26.7], [2.64, 16.53, 27.18], [2.84, 11.96, 53.67], [4.91, 11.95, 53.68], [3.88, 13.75, 52.09], [1.29, 13.75, 51.19], [3.88, 11.95, 50.21], [1.29, 11.96, 49.32], [0.25, 13.76, 47.75], [2.31, 13.74, 47.73], [4.03, 11.97, 44.68], [0.91, 11.95, 44.67], [5.06, 13.75, 43.09], [2.46, 13.75, 42.2], [5.05, 11.96, 41.21], [2.46, 11.96, 40.33], [1.42, 13.76, 38.75], [3.49, 13.74, 38.73], [0.02, 11.97, 35.68], [2.08, 11.95, 35.67], [1.05, 13.75, 34.1], [3.65, 13.75, 33.23], [1.05, 11.96, 32.23], [3.64, 11.96, 31.36], [2.59, 13.73, 29.8], [4.65, 13.71, 29.73], [2.84, 15.55, 53.67], [4.91, 15.54, 53.68], [3.88, 17.34, 52.09], [1.29, 17.34, 51.19], [3.88, 15.54, 50.21], [1.29, 15.55, 49.32], [0.25, 17.35, 47.75], [2.31, 17.34, 47.73], [4.03, 15.56, 44.68], [0.91, 15.54, 44.67], [5.06, 17.34, 43.09], [2.46, 17.34, 42.2], [5.05, 15.55, 41.21], [2.46, 15.55, 40.33], [1.42, 17.35, 38.75], [3.49, 17.34, 38.73], [0.02, 15.56, 35.68], [2.08, 15.54, 35.67], [1.05, 17.34, 34.1], [3.63, 17.34, 33.19], [1.06, 15.54, 32.22], [3.66, 15.51, 31.34], [2.66, 17.24, 29.66], [4.72, 17.34, 29.81], [2.84, 1.18, 53.67], [4.91, 1.17, 53.68], [3.88, 2.98, 52.09], [1.29, 2.98, 51.19], [3.88, 1.18, 50.21], [1.29, 1.18, 49.32], [0.25, 2.98, 47.75], [2.31, 2.97, 47.73], [4.03, 1.2, 44.68], [0.91, 1.18, 44.67], [5.06, 2.98, 43.09], [2.46, 2.98, 42.2], [5.05, 1.18, 41.21], [2.46, 1.18, 40.33], [1.42, 2.98, 38.75], [3.49, 2.97, 38.73], [0.02, 1.2, 35.68], [2.08, 1.18, 35.67], [1.05, 2.98, 34.1], [3.66, 2.98, 33.17], [1.05, 1.18, 32.2], [3.64, 1.16, 31.31], [2.6, 2.99, 29.77], [4.66, 2.98, 29.7], [2.84, 4.78, 53.67], [4.91, 4.77, 53.68], [3.88, 6.57, 52.09], [1.29, 6.57, 51.19], [3.88, 4.77, 50.21], [1.29, 4.77, 49.32], [0.25, 6.57, 47.75], [2.31, 6.56, 47.73], [4.03, 4.79, 44.68], [0.91, 4.77, 44.67], [5.06, 6.57, 43.09], [2.46, 6.57, 42.2], [5.05, 4.77, 41.21], [2.46, 4.77, 40.33], [1.42, 6.57, 38.75], [3.49, 6.56, 38.73], [0.02, 4.79, 35.68], [2.08, 4.77, 35.67], [1.05, 6.57, 34.1], [3.63, 6.57, 33.19], [1.05, 4.78, 32.2], [3.63, 4.79, 31.32], [2.66, 6.69, 29.65], [4.72, 6.57, 29.82], [2.84, 8.37, 53.67], [4.91, 8.36, 53.68], [3.88, 10.16, 52.09], [1.29, 10.16, 51.19], [3.88, 8.36, 50.21], [1.29, 8.36, 49.32], [0.25, 10.17, 47.75], [2.31, 10.15, 47.73], [4.03, 8.38, 44.68], [0.91, 8.36, 44.67], [5.06, 10.16, 43.09], [2.46, 10.16, 42.2], [5.05, 8.37, 41.21], [2.46, 8.36, 40.33], [1.42, 10.17, 38.75], [3.49, 10.15, 38.73], [0.02, 8.38, 35.68], [2.08, 8.36, 35.67], [1.05, 10.16, 34.1], [3.64, 10.16, 33.23], [1.05, 8.37, 32.23], [3.65, 8.41, 31.35], [2.57, 10.19, 29.82], [4.64, 10.17, 29.73]], "relaxed_positions_A": [[5.18, 17.96, 7.06], [2.6, 1.5, 6.8], [2.59, 1.5, 8.53], [3.5, 2.91, 9.11], [0.91, 1.58, 9.11], [0.77, 4.5, 9.12], [5.18, 2.99, 9.59], [5.18, 0.0, 11.33], [0.0, 2.99, 11.33], [0.0, 2.99, 13.07], [4.41, 4.49, 13.55], [4.27, 1.58, 13.55], [1.68, 2.91, 13.55], [2.59, 1.5, 14.03], [0.0, 0.0, 15.77], [2.59, 1.5, 15.77], [2.59, 1.5, 17.51], [3.5, 2.91, 17.98], [0.91, 1.58, 17.98], [0.77, 4.49, 17.98], [0.0, 2.99, 18.46], [0.0, 0.0, 20.2], [0.0, 2.99, 20.2], [0.0, 2.99, 21.94], [4.41, 4.49, 22.42], [4.27, 1.58, 22.42], [1.68, 2.91, 22.42], [2.59, 1.5, 22.89], [0.03, 0.02, 24.64], [2.48, 1.51, 24.62], [2.62, 1.51, 26.36], [3.62, 2.89, 26.68], [1.01, 1.61, 26.98], [0.77, 4.52, 26.93], [0.06, 3.0, 27.15], [2.59, 4.49, 7.06], [0.01, 5.98, 6.8], [5.18, 5.99, 8.53], [0.9, 7.4, 9.11], [3.51, 6.07, 9.11], [3.36, 8.99, 9.12], [2.59, 7.48, 9.59], [2.59, 4.49, 11.33], [2.59, 7.48, 11.33], [2.59, 7.48, 13.07], [1.82, 8.98, 13.55], [1.68, 6.07, 13.55], [4.27, 7.4, 13.55], [0.0, 5.99, 14.03], [2.59, 4.49, 15.77], [0.0, 5.99, 15.77], [0.0, 5.99, 17.51], [0.91, 7.4, 17.98], [3.5, 6.07, 17.98], [3.36, 8.98, 17.98], [2.59, 7.48, 18.46], [2.59, 4.49, 20.2], [2.59, 7.48, 20.2], [2.59, 7.48, 21.94], [1.82, 8.98, 22.42], [1.68, 6.07, 22.42], [4.27, 7.4, 22.42], [0.01, 5.98, 22.9], [2.59, 4.48, 24.62], [0.07, 5.94, 24.63], [0.0, 5.97, 26.38], [0.89, 7.4, 26.82], [3.48, 6.09, 26.7], [3.3, 8.96, 26.89], [2.55, 7.45, 27.09], [5.18, 8.98, 7.06], [2.6, 10.47, 6.8], [2.59, 10.48, 8.53], [3.5, 11.89, 9.11], [0.91, 10.56, 9.11], [0.77, 13.47, 9.12], [5.18, 11.97, 9.59], [5.18, 8.98, 11.33], [0.0, 11.97, 11.33], [0.0, 11.97, 13.07], [4.41, 13.47, 13.55], [4.27, 10.56, 13.55], [1.68, 11.89, 13.55], [2.59, 10.47, 14.03], [0.0, 8.98, 15.77], [2.59, 10.47, 15.77], [2.59, 10.47, 17.51], [3.5, 11.89, 17.98], [0.91, 10.56, 17.98], [0.77, 13.47, 17.98], [0.0, 11.97, 18.46], [0.0, 8.98, 20.2], [0.0, 11.97, 20.2], [0.0, 11.97, 21.94], [4.41, 13.47, 22.42], [4.27, 10.56, 22.42], [1.68, 11.89, 22.42], [2.6, 10.47, 22.9], [5.17, 8.95, 24.65], [2.65, 10.46, 24.65], [2.59, 10.46, 26.4], [3.49, 11.87, 26.89], [0.89, 10.58, 26.75], [0.75, 13.45, 26.74], [5.17, 11.97, 27.01], [2.59, 13.47, 7.06], [0.01, 14.96, 6.8], [5.18, 14.96, 8.53], [0.9, 16.38, 9.11], [3.51, 15.04, 9.11], [3.36, 0.01, 9.12], [2.59, 16.46, 9.59], [2.59, 13.47, 11.33], [2.59, 16.46, 11.33], [2.59, 16.46, 13.07], [1.82, 17.96, 13.55], [1.68, 15.05, 13.55], [4.27, 16.38, 13.55], [5.18, 14.96, 14.03], [2.59, 13.47, 15.77], [5.18, 14.96, 15.77], [5.18, 14.96, 17.51], [0.91, 16.38, 17.98], [3.5, 15.05, 17.98], [3.36, 0.0, 17.98], [2.59, 16.46, 18.46], [2.59, 13.47, 20.2], [2.59, 16.46, 20.2], [2.59, 16.46, 21.94], [1.82, 17.96, 22.42], [1.68, 15.05, 22.42], [4.27, 16.38, 22.42], [5.18, 14.97, 22.9], [2.6, 13.48, 24.64], [5.13, 14.99, 24.64], [0.01, 14.99, 26.39], [0.98, 16.36, 26.81], [3.55, 15.09, 26.94], [3.4, -0.0, 26.71], [2.63, 16.5, 27.11], [2.85, 11.96, 53.67], [4.91, 11.95, 53.68], [3.89, 13.75, 52.09], [1.29, 13.75, 51.19], [3.88, 11.95, 50.21], [1.29, 11.95, 49.32], [0.25, 13.76, 47.75], [2.32, 13.74, 47.73], [4.03, 11.97, 44.68], [0.91, 11.95, 44.67], [5.06, 13.75, 43.09], [2.47, 13.75, 42.21], [5.06, 11.96, 41.21], [2.47, 11.95, 40.33], [1.43, 13.76, 38.75], [3.49, 13.74, 38.73], [0.02, 11.97, 35.68], [2.09, 11.95, 35.67], [1.05, 13.75, 34.1], [3.65, 13.75, 33.24], [1.05, 11.96, 32.23], [3.64, 11.96, 31.35], [2.6, 13.74, 29.78], [4.67, 13.73, 29.74], [2.85, 15.55, 53.67], [4.91, 15.54, 53.68], [3.89, 17.34, 52.09], [1.29, 17.34, 51.19], [3.88, 15.54, 50.21], [1.29, 15.55, 49.32], [0.25, 17.35, 47.75], [2.32, 17.34, 47.73], [4.03, 15.56, 44.68], [0.91, 15.54, 44.67], [5.06, 17.34, 43.09], [2.47, 17.34, 42.21], [5.06, 15.55, 41.21], [2.47, 15.55, 40.33], [1.43, 17.35, 38.75], [3.49, 17.34, 38.73], [0.02, 15.56, 35.68], [2.09, 15.54, 35.67], [1.05, 17.34, 34.1], [3.63, 17.35, 33.21], [1.06, 15.55, 32.22], [3.66, 15.51, 31.34], [2.66, 17.27, 29.67], [4.73, 17.35, 29.81], [2.85, 1.18, 53.67], [4.91, 1.17, 53.68], [3.89, 2.98, 52.09], [1.29, 2.98, 51.19], [3.88, 1.18, 50.21], [1.29, 1.18, 49.32], [0.25, 2.98, 47.75], [2.32, 2.97, 47.73], [4.03, 1.2, 44.68], [0.91, 1.18, 44.67], [5.06, 2.98, 43.09], [2.47, 2.98, 42.21], [5.06, 1.18, 41.21], [2.47, 1.18, 40.33], [1.43, 2.98, 38.75], [3.49, 2.97, 38.73], [0.02, 1.2, 35.68], [2.09, 1.18, 35.67], [1.05, 2.98, 34.1], [3.66, 2.98, 33.2], [1.05, 1.18, 32.21], [3.63, 1.17, 31.33], [2.58, 2.98, 29.79], [4.65, 2.98, 29.71], [2.85, 4.78, 53.67], [4.91, 4.77, 53.68], [3.89, 6.57, 52.09], [1.29, 6.57, 51.19], [3.88, 4.77, 50.21], [1.29, 4.77, 49.32], [0.25, 6.57, 47.75], [2.32, 6.56, 47.73], [4.03, 4.79, 44.68], [0.91, 4.77, 44.67], [5.06, 6.57, 43.09], [2.47, 6.57, 42.21], [5.06, 4.77, 41.21], [2.47, 4.77, 40.33], [1.43, 6.57, 38.75], [3.49, 6.56, 38.73], [0.02, 4.79, 35.68], [2.09, 4.77, 35.67], [1.05, 6.57, 34.1], [3.63, 6.57, 33.21], [1.05, 4.78, 32.21], [3.63, 4.79, 31.33], [2.66, 6.65, 29.67], [4.73, 6.56, 29.83], [2.85, 8.37, 53.67], [4.91, 8.36, 53.68], [3.89, 10.16, 52.09], [1.29, 10.16, 51.19], [3.88, 8.36, 50.21], [1.29, 8.36, 49.32], [0.25, 10.17, 47.75], [2.32, 10.15, 47.73], [4.03, 8.38, 44.68], [0.91, 8.36, 44.67], [5.06, 10.16, 43.09], [2.47, 10.16, 42.21], [5.06, 8.37, 41.21], [2.47, 8.36, 40.33], [1.43, 10.17, 38.75], [3.49, 10.15, 38.73], [0.02, 8.38, 35.68], [2.09, 8.36, 35.67], [1.05, 10.16, 34.1], [3.65, 10.16, 33.24], [1.06, 8.37, 32.22], [3.66, 8.4, 31.35], [2.58, 10.18, 29.81], [4.65, 10.17, 29.73]], "largest_force_eV_per_A": 0.025}, "run_times": ["structure search with the learned potential PET-MAD and D3 (260 atoms): 626 s on 16 vCPUs (AMD EPYC).", "r²SCAN+rVV10 potentials and edges of a bulk crystal in our DFT code, 2 runs (8 to 14 atoms): 6 to 8 s each on 16 vCPUs (AMD EPYC).", "HSE06 band edges of a bulk crystal in our DFT code, 2 runs (8 to 14 atoms): 9 to 11 s each on 16 vCPUs (AMD EPYC).", "r²SCAN+rVV10 relaxation of a slab in our DFT code (260 atoms): 9,278 s on 16 vCPUs (Intel Xeon).", "r²SCAN+rVV10 single point of a slab in our DFT code, 5 runs (120 to 260 atoms): 58 to 487 s each on 16 vCPUs (AMD EPYC, Intel Xeon).", "r²SCAN+rVV10 relaxation of a slab in our DFT code, 4 runs (120 to 260 atoms): 103 to 1,977 s each on 16 vCPUs (AMD EPYC, Intel Xeon)."]}